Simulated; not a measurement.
{"series": "Pairs of a vacancy of Al with a defect on a site of O in α-Al2O3, at the charge 0", "what_changes": "the partner", "about": "These values are gathered from the members' own records, and the series may have further members that aren't given here. A pair of members is compared in the methods that have both. The methods disagree on it if two put it in opposite orders, each by more than any stated margin, and it's otherwise too close to tell if one is within that margin. Signs are counted likewise. A percentage is null where the mean size is within the margin. Agreement between methods doesn't show that they're right.", "quantities": [{"quantity": "the relaxation volume, in Å³", "methods_and_checks": ["Plane-wave PAW DFT, from supercells' stresses, with each method on its own lattice. Against measurements, and as a share of their mean size, HSE06 missed the volumes of 12 dopants in Si, Ge, GaAs and diamond by 20% on average, the pressure shifts of 16 levels in Si, Ge, GaAs and InP by 19%, and the traceless dipoles of 6 defects in Si and diamond by 26%, with every clear sign right. Most of those levels' shifts are largely the band's own. No other host was checked, and so no oxide or nitride."], "members": [{"member": "Cl on a site of O", "HSE06": 8.7, "DD-r²SCAN": 8.5, "r²SCAN": 8.5}, {"member": "F on a site of O", "HSE06": 4.0, "DD-r²SCAN": 3.7, "r²SCAN": 2.8, "HSEsol": 3.6}, {"member": "a vacancy of O", "HSE06": 4.1, "DD-r²SCAN": 3.8, "HSEsol": 3.7}], "agreement": {"margin": 0.7, "all methods": {"on_each_member's_sign": {"agree": 3, "disagree": 0}, "on_each_pair's_order": {"agree": 2, "disagree": 0, "too_close_to_tell": 1}}, "DD-r²SCAN against HSE06": {"on_each_member's_sign": {"agree": 3, "disagree": 0}, "on_each_pair's_order": {"agree": 2, "disagree": 0, "too_close_to_tell": 1}, "mean_difference": -0.267, "mean_absolute_difference_as_percent_of_the_mean_size": 4.8, "mean_absolute_difference_in_changes_between_members_as_percent_of_their_mean_size": 2.1}, "r²SCAN against HSE06": {"on_each_member's_sign": {"agree": 2, "disagree": 0}, "on_each_pair's_order": {"agree": 1, "disagree": 0}, "mean_difference": -0.7, "mean_absolute_difference_as_percent_of_the_mean_size": 11.0, "mean_absolute_difference_in_changes_between_members_as_percent_of_their_mean_size": 21.3}, "HSEsol against HSE06": {"on_each_member's_sign": {"agree": 2, "disagree": 0}, "on_each_pair's_order": {"agree": 0, "disagree": 0, "too_close_to_tell": 1}, "mean_difference": -0.4, "mean_absolute_difference_as_percent_of_the_mean_size": 9.9, "mean_absolute_difference_in_changes_between_members_as_percent_of_their_mean_size": null}}}]}